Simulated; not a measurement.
{"formula": "BaPt2AlSn", "space_group": "P2_1/m", "property": "plasma frequency and Fermi velocity", "method": {"name": "r²SCAN", "program": "The DFT code and BoltzTraP2 26.3.1", "known_error": "In our tests on 28 metals, its plasma frequencies missed the measured ones by 13% in the median and were mostly too high, most of all in the magnets Fe and FeSn, at 1.7 and 2.6 times the measured."}, "notes": ["BoltzTraP2 interpolated the bands from 1810 irreducible k-points. The sums over the Fermi surface are at 300 K, without spin–orbit coupling. The plasma frequency is Drude's, unscreened. All electrons are taken to have one mean free path λ, which isn't calculated. Correlations that make electrons heavier are left out."], "structure": {"cell": {"a": 4.704, "b": 4.573, "c": 10.649, "beta": 91.74}, "sites": [["Ba", "2e", 0.2328, 0.25, 0.2528], ["Pt", "2e", 0.2631, 0.25, 0.6085], ["Pt", "2e", 0.8052, 0.25, 0.0014], ["Al", "2e", 0.7553, 0.25, 0.5005], ["Sn", "2e", 0.2954, 0.25, 0.8764]], "relaxed_in": "r²SCAN", "starting_structure": "a guess, made by putting other elements into a known structure and scaling its cell"}, "values": {"plasma_frequency_eV": 3.9, "rms_fermi_velocity_1e5_m_per_s": 4.64, "resistivity_times_mean_free_path_1e-16_ohm_m2": 16.0, "lowest_plasma_frequency_eV": 3.2, "highest_plasma_frequency_eV": 4.59, "resistivity_times_mean_free_path_along_best_axis_1e-16_ohm_m2": 11.4, "resistivity_times_mean_free_path_along_worst_axis_1e-16_ohm_m2": 24.4}, "ground_state": {"method": "r²SCAN", "program": "dft", "energy_above_hull_meV_per_atom": 137, "magnetic_order": "none"}, "notes_on_the_results": {"notes": ["The plasma frequency is 4.59 eV along b, 3.80 at 11° from a and 3.20 at 11° from the normal to the ab plane, with a root mean square of 3.90. On their own k-mesh, these sums have 0.62 states per eV and atom at the Fermi level.", "The resistivity times λ is 11.4 × 10⁻¹⁶ Ω m² along b, 16.8 at 4° from a and 24.4 at 4° from the normal to the ab plane, with a harmonic mean of 16.0."]}, "run_times": {"this_property": ["r²SCAN single point with band energies, 8 runs (10 atoms, 196 k-points): from 12 s (bands at 88 k-points) to 27 s (bands at 646 k-points) on 16 vCPUs (AMD EPYC), summing to 2.5 min.", "BoltzTraP2, band interpolation and Boltzmann transport, 4 runs (10 atoms, 8 bands): from 4 s (88 irreducible k-points) to 16 s (1,810 irreducible k-points) on 4 vCPUs (AMD EPYC), summing to 29 s.", "Together these used 42 vCPU-minutes."]}}